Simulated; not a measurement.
{"formula": "FrAl5S8", "space_group": "C2/m", "property": "effective masses", "method": {"name": "r²SCAN without spin–orbit coupling or phonons, as the bare bands' conductivity masses, averaged over each edge's carriers at 300 K", "program": "The DFT code and BoltzTraP2 26.3.1", "known_error": "In our tests against HSE06 with spin–orbit coupling, r²SCAN's mean masses were 8% off for the electrons of 12 semiconductors and 13% off for the holes of nine, which were mostly too light."}, "notes": ["A carrier's mass is the harmonic mean over directions.", "The distance to the next band is the least at one k-point, among the states within 0.1 eV of the edge.", "Spin–orbit coupling on its heavy atoms can change the masses markedly.", "Coordinates of k are in the reciprocal axes of the conventional cell.", "The remaining notes are on the crystal's structure and ground state.", "Nearly all the compounds of Fr from which the hull is built are copies of like elements' compounds, so a missing competing phase is likelier than usual.", "The gap in r²SCAN is typically 20 to 30% too narrow, by our tests."], "structure": {"cell": {"a": 17.947, "b": 3.57, "c": 8.874, "beta": 104.49}, "sites": [["Fr", "2a", 0, 0, 0], ["Al", "2d", 0, 0.5, 0.5], ["Al", "4i", 0.1557, 0, 0.4654], ["Al", "4i", 0.2061, 0, 0.8439], ["S", "4i", 0.0789, 0, 0.648], ["S", "4i", 0.2601, 0, 0.345], ["S", "4i", 0.3296, 0, 0.0159], ["S", "4i", 0.4143, 0, 0.6672]], "relaxed_in": "r²SCAN", "starting_structure": "a guess, made by putting other elements into another crystal's structure, with its cell estimated from like compounds, by learned potentials and a fit to DFT's volumes"}, "values": {"electron_mass_mₑ": 0.63, "electron_masses_by_direction_mₑ": {"at 16° from the normal to the ab plane": 0.52, "along b": 0.61, "at 16° from a": 0.85}, "electron_density_of_states_mass_mₑ": 1.0, "effective_density_of_conduction_states_at_300_K_per_cm3": 2.5e+19, "conduction_bottom_at": "near k = (1, 0.38, −0.5)", "distance_to_the_next_conduction_band_eV": 0.5, "hole_mass_mₑ": 0.9, "hole_masses_by_direction_mₑ": {"at 2° from the normal to the ab plane": 0.37, "at 2° from a": 3.0, "along b": 3.3}, "hole_density_of_states_mass_mₑ": 2.0, "effective_density_of_valence_states_at_300_K_per_cm3": 6.9e+19, "valence_top_at": "Γ", "distance_to_the_next_valence_band_eV": 0.04}, "ground_state": {"method": "r²SCAN", "program": "dft", "energy_above_hull_meV_per_atom": 49, "magnetic_order": "none"}, "run_times": {"this_property": ["r²SCAN single point with band energies, 6 runs (14 atoms, 60 k-points): from 9 s (bands at 60 k-points) to 39 s (bands at 320 k-points) on 16 vCPUs (Intel Xeon), summing to 2.2 min.", "r²SCAN single point with band energies (14 atoms, 60 k-points, bands at 1 k-point): 14 s on 4 vCPUs (Intel Xeon).", "BoltzTraP2, band interpolation and Boltzmann transport (14 atoms, 7 bands, 751 irreducible k-points): 37 s on 4 vCPUs (AMD EPYC).", "Together these used 39 vCPU-minutes."]}}